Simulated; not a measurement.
{"property": "nucleation of a metal on a surface: a small cluster, flat against heaped", "metal": "Mn", "atoms": 6, "substrate": "hydroxylated monoclinic HfO₂(-111), with 2.3 terminal OH and 2.3 bridging OH per nm²", "series": ["Mn clusters on hydroxylated monoclinic HfO₂(-111), with 2.3 terminal OH and 2.3 bridging OH per nm², by the number of atoms", "Clusters of 6 atoms on hydroxylated monoclinic HfO₂(-111), with 2.3 terminal OH and 2.3 bridging OH per nm², by the metal", "Clusters of 6 Mn atoms, by the substrate"], "slab": "The slab was cut from the bulk crystal, with 3 trilayers, of which the lowest is held. Water was split on it, at places that were sought with the learned potential PET-MAD and ranked in r²SCAN+rVV10. Its back has the same ending, which is held too. Its cell has 126 atoms. A terminal OH can lean over to bridge two Hf at almost no change of energy, so an adsorbate can move it. On the like face of ZrO₂ every OH is bridging.", "method": "Plane-wave PAW DFT, with a dipole correction, a 2×2 k-mesh and 0.03 eV of Gaussian smearing, from which the energies are extrapolated to none. r²SCAN+rVV10 (cutoff 570 eV) chose the structures. PBEsol (510 eV) and rev-vdW-DF2 (510 eV) relaxed those again wherever they give a value, with no wider search. All are on r²SCAN+rVV10's lattice. HSE06+D3(BJ) (510 eV) gives single points on r²SCAN+rVV10's structures. In the DFT code each final energy had a search for lower electronic states with collinear spins, which doesn't try every magnetic order. There is no spin–orbit, zero-point or thermal term, and no vibrations were calculated. The free atom is in each method's lowest state, which needn't be the real atom's.", "search": "The learned potentials PET-MAD-S v1.6.0 and PET-OMat-S v1.0.0 (with D3) and a third one relaxed 550 random, grown and altered starts, and any that split or came within 4.3 Å of its periodic image was dropped. r²SCAN+rVV10 at 450 eV on a 1×1 k-mesh shifted off Γ began to relax 28 of their low structures, and went on with 9, of which 4 had the full settings. A potential also chose some of the relaxations' steps, but every structure here ends on DFT's own forces (at most 0.06 eV/Å, or 0.08 in the other relaxed methods).", "definitions": "A cluster is heaped if an atom sits on top of others, or stands over 1.2 Å above one and clearly further from the slab, so an upright one counts. Any other is called flat, and can be tilted, puckered or even three-dimensional. Either may be a saddle. One under which a bond of the slab has parted counts apart, as reacted. Reactions, alloying and defects weren't searched for. But for their difference, the energies are of the lower of flat and heaped, and a positive binding is a gain.", "known_errors": "This method missed our own marks against measurements. In r²SCAN+rVV10, dimers' binding on metals had a median error of 47% (0.09 eV; always guessing the measured median gives 34%), too strong in 6 of 14, with the right sign in 10 of 11 changes over 0.1 eV. Lone atoms' binding, nearly all on metals, had a median error of 26% (0.53 eV; always guessing the measured median gives 15%), too strong in 21 of 26, with the right sign in 48 of 62 changes over 0.1 eV. Whether the flat cluster of six is the lower gave the observed wetting in 50 of 59 pairs, and wrongly said 'wets' in 9 and 'does not wet' in 0, while guessing that metals alone are wetted gets 50. No nitride, silica or passivated face was among these. A search of twice the effort from another seed, on 25 random pairs of this sort, ended over 0.1 eV lower for 8 of 129 structures and as much higher for 1 (by at most 1.2 eV, or 11% of that one's binding against free atoms). It found 6 forms that the first hadn't, and missed 3. With a denser mesh (and a metal one layer thicker) or a wider sheet, the binding per atom of 12 clusters of four against free atoms moved by at most 0.09 eV (2%). Heaped less flat moved by at most 0.11 eV (10% of its mean size), but for one case whose new search missed the lowest heap, by 2.0 eV.", "doubts": ["Some of these results are doubtful; see the notes after them."], "note": "Its flat form's atoms differ in height by 0.9 Å, so that form isn't a level layer.", "energies_eV": {"heaped less flat, for the whole cluster (positive if flat is lower)": {"r²SCAN+rVV10": -0.67, "PBEsol": -0.36, "HSE06+D3(BJ)": -0.3}, "binding per atom, against lone adatoms": {"r²SCAN+rVV10": 0.69, "PBEsol": 1.1, "rev-vdW-DF2": 1.09, "HSE06+D3(BJ)": 0.64}, "binding of the last atom, against a lone adatom": {"r²SCAN+rVV10": 1.09, "rev-vdW-DF2": 1.69}, "binding per atom, against free atoms": {"r²SCAN+rVV10": 2.05, "PBEsol": 2.47, "rev-vdW-DF2": 2.17, "HSE06+D3(BJ)": 1.63}, "binding against two clusters, of 4 and 2 atoms": {"r²SCAN+rVV10": 0.76, "HSE06+D3(BJ)": 0.53}, "binding against two clusters, of 3 and 3 atoms": {"r²SCAN+rVV10": 1.33, "rev-vdW-DF2": 2.59}}, "agreement_on_the_sign": {"heaped less flat, for the whole cluster (positive if flat is lower)": "all 3 methods agree", "binding per atom, against lone adatoms": "all 4 methods agree"}, "changes_of_form": ["In rev-vdW-DF2 the flat cluster became heaped."], "reacted_over_the_lowest_intact_in_r²SCAN+rVV10_eV": -0.85, "structures_in_r²SCAN+rVV10": {"surface_cell_ang": [[11.87, 0.0], [-4.94, 11.03]], "flat": {"shape": "planar", "raised_atoms": 0, "distances_between_neighbours_ang": [2.62, 2.62, 2.72, 2.73, 2.74, 2.82, 2.85, 2.86, 2.88], "each_atom's_nearest_in_the_slab_ang": ["O 2.13", "O 2.19, H 2.42", "O 2.05", "O 2.06, O 2.30", "O 2.12, O 2.31", "O 2.22, O 2.30"], "heights_over_the_clean_slab's_highest_atom_but_H_ang": [0.74, 1.29, 1.04, 0.74, 0.69, 0.35], "largest_move_of_a_slab_atom_but_H_ang": 1.02, "bader_charge_e": 1.49, "atoms'_Hirshfeld_moments_muB": [4.0, 4.4, -4.6, 4.3, -4.4, -4.9], "moment_of_the_cell_muB": -2.0, "highest_filled_and_lowest_empty_level_on_the_mesh_from_the_vacuum_eV": [-3.67, -3.08], "binding_within_the_cluster_lifted_off_and_frozen_eV": 6.01, "binding_of_that_frozen_cluster_to_the_slab_eV": 5.62, "distance_to_its_periodic_image_ang": 7.0, "atoms_from_its_middle_ang": ["Mn -0.29 0.29 -0.07", "Mn 1.75 -1.43 0.48", "Mn 2.16 1.16 0.23", "Mn 0.07 3.09 -0.07", "Mn -0.73 -2.41 -0.12", "Mn -2.97 -0.69 -0.46"], "nearest_slab_atoms_ang": ["O 4.00 1.13 -0.68", "O -1.43 4.38 -0.61", "O -2.25 -3.78 -0.66", "O -0.23 0.52 -2.18", "O 2.51 -2.40 -1.33", "O -3.10 1.32 -1.39", "O -3.32 -1.05 -2.70", "O 0.57 4.08 -2.09", "O -0.07 -3.39 -2.10", "H 2.14 -3.26 -1.06", "H -3.03 -3.46 -0.20", "H -2.43 1.80 -0.82", "H 4.74 0.76 -0.18", "H -2.25 4.43 -0.12", "Hf 0.78 -1.34 -2.40", "O 2.18 0.21 -2.58", "Hf -2.14 -2.90 -2.67", "Hf 1.03 2.07 -2.69", "Hf -2.00 0.47 -3.15", "Hf -5.32 -1.66 -2.65", "Hf -1.49 4.45 -2.73"]}, "heaped": {"shape": "three-dimensional", "raised_atoms": 2, "distances_between_neighbours_ang": [2.42, 2.57, 2.62, 2.62, 2.7, 2.73, 2.73, 2.79, 2.82, 2.83, 3.11], "each_atom's_nearest_in_the_slab_ang": ["O 2.01", "O 2.06, O 2.25", "H 2.76", "O 2.10, O 2.27", "O 2.04", "H 4.02"], "heights_over_the_clean_slab's_highest_atom_but_H_ang": [0.66, 0.74, 2.15, 0.84, 1.03, 2.88], "largest_move_of_a_slab_atom_but_H_ang": 1.1, "bader_charge_e": 0.96, "atoms'_Hirshfeld_moments_muB": [3.7, -4.2, 4.7, 4.4, -4.3, -4.6], "moment_of_the_cell_muB": 0.0, "highest_filled_and_lowest_empty_level_on_the_mesh_from_the_vacuum_eV": [-3.52, -2.98], "binding_within_the_cluster_lifted_off_and_frozen_eV": 7.03, "binding_of_that_frozen_cluster_to_the_slab_eV": 5.27, "distance_to_its_periodic_image_ang": 7.7, "atoms_from_its_middle_ang": ["Mn -0.73 0.08 -0.72", "Mn -0.99 -3.02 -0.64", "Mn 0.68 -1.57 0.76", "Mn -0.35 2.75 -0.55", "Mn 1.70 0.82 -0.35", "Mn -0.31 0.94 1.50"], "nearest_slab_atoms_ang": ["O -0.88 -0.19 -2.71", "O 3.49 0.54 -1.28", "O -2.85 -3.70 -1.22", "O -2.01 3.85 -1.22", "O -0.72 -4.06 -2.61", "O 0.00 3.48 -2.67", "H 4.22 0.12 -0.81", "H -3.63 -3.37 -0.78", "H -2.78 3.96 -0.66", "H -3.13 1.19 -1.34", "H 1.98 -3.11 -1.12", "Hf 0.26 -1.97 -2.96", "Hf 0.40 1.44 -3.19", "O 1.56 -0.39 -3.19", "Hf -2.74 -3.56 -3.34", "O 2.39 2.00 -3.35", "O -3.71 0.74 -2.00", "O 2.03 -2.86 -2.06"]}, "reacted": {"shape": "three-dimensional", "distances_between_neighbours_ang": [2.22, 2.33, 2.41, 2.49, 2.55, 2.71, 2.74, 2.85, 2.97, 3.07], "each_atom's_nearest_in_the_slab_ang": ["O 1.97", "O 2.01", "O 2.07, O 2.22", "O 2.08", "O 2.04, O 2.11", "O 4.10"], "heights_over_the_clean_slab's_highest_atom_but_H_ang": [0.14, 0.51, 0.64, 0.78, 0.49, 2.29], "slab_bonds_parted": {"Hf–O": 1}, "largest_move_of_a_slab_atom_but_H_ang": 1.97, "bader_charge_e": 1.27, "atoms'_Hirshfeld_moments_muB": [1.0, 3.9, 4.3, -4.5, 4.3, -4.6], "moment_of_the_cell_muB": 4.0, "highest_filled_and_lowest_empty_level_on_the_mesh_from_the_vacuum_eV": [-3.28, -2.36], "distance_to_its_periodic_image_ang": 7.2, "atoms_from_its_middle_ang": ["Mn 0.06 -0.23 -0.67", "Mn -2.19 0.58 -0.30", "Mn 0.29 2.20 -0.17", "Mn -1.31 -2.00 -0.03", "Mn 2.58 -0.45 -0.32", "Mn 0.58 -0.10 1.48"], "nearest_slab_atoms_ang": ["O 0.40 -0.38 -2.60", "O -4.03 1.39 -0.28", "O 4.53 0.01 -0.65", "O -1.02 3.74 -0.62", "O -1.80 -3.93 -0.62", "O 2.74 -0.63 -2.41", "O 1.04 3.26 -1.97", "H -0.97 -4.36 -0.39", "H -1.88 3.79 -0.19", "H -4.39 2.08 0.28", "H 5.33 -0.11 -0.14", "Hf -1.60 -0.36 -2.99", "O 3.04 -3.10 -1.40", "Hf 1.25 -2.26 -2.42", "Hf 1.54 1.29 -2.72", "O -2.82 -1.96 -2.63", "Hf -4.28 1.48 -2.37", "Hf -1.02 3.62 -2.75", "Hf 4.67 -0.07 -2.76", "H 2.88 -3.69 -0.66", "Hf -1.67 -3.77 -2.77", "O 3.54 1.78 -2.66"]}}, "states_in_HSE06+D3(BJ)": {"flat": {"moment_of_the_cell_muB": -2.0, "highest_filled_and_lowest_empty_level_on_the_mesh_from_the_vacuum_eV": [-3.62, -2.72]}, "heaped": {"moment_of_the_cell_muB": 0.0, "highest_filled_and_lowest_empty_level_on_the_mesh_from_the_vacuum_eV": [-3.57, -2.64]}, "clean slab": {"band_edges_from_the_vacuum_on_a_2x2_mesh_through_Gamma_eV": [-7.74, -1.76]}, "D3's_part_of_heaped_less_flat_which_can_jump_with_coordination_eV": 0.55}, "lone_adatom": {"binding_against_the_free_atom_eV": {"r²SCAN+rVV10": 1.36, "PBEsol": 1.36, "rev-vdW-DF2": 1.08, "HSE06+D3(BJ)": 0.99}, "in_r²SCAN+rVV10": {"each_atom's_nearest_in_the_slab_ang": ["O 2.11, O 2.16"], "heights_over_the_clean_slab's_highest_atom_but_H_ang": [0.55], "largest_move_of_a_slab_atom_but_H_ang": 0.13, "bader_charge_e": 0.42, "atoms'_Hirshfeld_moments_muB": [5.1], "moment_of_the_cell_muB": 5.0, "highest_filled_and_lowest_empty_level_on_the_mesh_from_the_vacuum_eV": [-4.36, -2.47]}}, "free_atom's_unpaired_electrons": {"r²SCAN+rVV10": 5.0, "PBEsol": 5.0, "rev-vdW-DF2": 5.0, "HSE06+D3(BJ)": 5.0}, "clean_slab_in_r²SCAN+rVV10": {"band_edges_from_the_vacuum_on_a_2x2_mesh_through_Gamma_eV": [-7.01, -2.15]}, "other_runs": "Those of the lone adatom, the clean slab and the other references are in this pair's record of two atoms, and each smaller cluster's in its own.", "notes_on_the_results": {"doubts": ["With 4, 5 and 6 Mn a reacted structure lies lower in r²SCAN+rVV10, so the intact ones that the energies use are only metastable.", "The program questioned the state or energy of the flat cluster in HSE06+D3(BJ) (dispersion_reference_change) and the heaped cluster in HSE06+D3(BJ) (dispersion_reference_change)."]}, "run_times": ["relaxations with a learned potential, and not DFT, 5 runs (132 atoms): 1 to 40 s each on one shared H100.", "search for a cluster's structures on the learned potential PET-MAD-S v1.6.0 (132 atoms): 1,944 s on 8 vCPUs (AMD EPYC).", "search for a cluster's structures on the learned potential PET-OMat-S v1.0.0 (132 atoms): 717 s on 8 vCPUs (Intel Xeon).", "r²SCAN+rVV10 points of a first look at a cluster, in the DFT code, 10 runs (132 atoms): 19 to 24 s each on one H100.", "r²SCAN+rVV10 points of a first look at a cluster (first steps chosen on PET-MAD-S v1.6.0, corrected to them), in the DFT code, 7 runs (132 atoms): 33 to 68 s each on one H100.", "r²SCAN+rVV10 points of a first look at a cluster (first steps chosen on PET-OMat-S v1.0.0, corrected to them), in the DFT code, 11 runs (132 atoms): 28 to 37 s each on one H100.", "r²SCAN+rVV10 points that relax a cluster (first steps chosen on PET-OMat-S v1.0.0, corrected to them), in the DFT code, 8 runs (132 atoms): 40 to 66 s each on one H100.", "r²SCAN+rVV10 points that relax a cluster, in the DFT code (132 atoms): 18 s on one H100.", "r²SCAN+rVV10 points that relax a cluster, with the search for lower states (first steps chosen on PET-OMat-S v1.0.0, corrected to them), in the DFT code, 3 runs (132 atoms): 135 to 167 s each on one H100.", "r²SCAN+rVV10 points that relax a cluster, with the search for lower states, in the DFT code (132 atoms): 348 s on one H100.", "PBEsol points that relax a cluster, with the search for lower states (first steps chosen on PET-OMat-S v1.0.0, corrected to them), in the DFT code, 2 runs (132 atoms): 151 to 152 s each on one H100.", "PBEsol points that relax a cluster, with the search for lower states, in the DFT code, 2 runs (132 atoms): 71 to 116 s each on one H100.", "rev-vdW-DF2 points that relax a cluster, with the search for lower states (first steps chosen on PET-OMat-S v1.0.0, corrected to them), in the DFT code, 2 runs (132 atoms): 143 to 149 s each on one H100.", "rev-vdW-DF2 points that relax a cluster, with the search for lower states, in the DFT code, 2 runs (132 atoms): 90 to 176 s each on one H100.", "HSE06+D3(BJ) single point of a cluster on its slab, with the search for lower states, in the DFT code, 2 runs (132 atoms): 320 to 453 s each on one H100.", "r²SCAN+rVV10 single points of a cluster lifted off its slab, with the search for lower states, in the DFT code, 2 runs (6 atoms): 20 to 23 s each on one H100."]}